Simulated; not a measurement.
{"formula": "CaYPt2", "space_group": "Pmn2_1", "property": "plasma frequency and Fermi velocity", "method": {"name": "r²SCAN", "program": "The DFT code and BoltzTraP2 26.3.1", "known_error": "In our tests on 28 metals, its plasma frequencies missed the measured ones by 13% in the median and were mostly too high, most of all in the magnets Fe and FeSn, at 1.7 and 2.6 times the measured."}, "notes": ["BoltzTraP2 interpolated the bands from 200 irreducible k-points. The sums over the Fermi surface are at 300 K, without spin–orbit coupling. The plasma frequency is Drude's, unscreened. All electrons are taken to have one mean free path λ, which isn't calculated. Correlations that make electrons heavier are left out."], "caution": "The crystal's structure or ground state is in some doubt; see the notes after the results.", "structure": {"cell": {"a": 4.367, "b": 7.297, "c": 5.66}, "sites": [["Ca", "2a", 0, 0.0668, 0], ["Y", "2a", 0, 0.5706, 0.231], ["Pt", "2a", 0, 0.2264, 0.5109], ["Pt", "2a", 0, 0.6946, 0.7153]], "relaxed_in": "r²SCAN", "starting_structure": "a guess, made by putting other elements into another crystal's structure, and relaxing or resizing it with learned potentials"}, "values": {"plasma_frequency_eV": 3.47, "rms_fermi_velocity_1e5_m_per_s": 5.5, "resistivity_times_mean_free_path_1e-16_ohm_m2": 23.3, "lowest_plasma_frequency_eV": 3.43, "highest_plasma_frequency_eV": 3.51, "resistivity_times_mean_free_path_along_best_axis_1e-16_ohm_m2": 22.5, "resistivity_times_mean_free_path_along_worst_axis_1e-16_ohm_m2": 24.6}, "ground_state": {"method": "r²SCAN", "program": "dft", "energy_above_hull_meV_per_atom": 0, "magnetic_order": "none"}, "notes_on_the_results": {"notes": ["The plasma frequency is 3.51 eV along a, 3.46 along c and 3.43 along b, with a root mean square of 3.47. On their own k-mesh, these sums have 0.34 states per eV and atom at the Fermi level.", "The resistivity times λ is 22.5 × 10⁻¹⁶ Ω m² along a, 23.0 along c and 24.6 along b, with a harmonic mean of 23.3.", "The remaining notes are on the crystal's structure and ground state.", "Learned potentials relaxed some other structures of this formula and put them higher, and DFT didn't calculate them, so one may still be lower."]}, "run_times": {"this_property": ["r²SCAN single point with band energies (8 atoms, 240 k-points, bands at 84 k-points): 45 s on 4 vCPUs (AMD EPYC).", "r²SCAN single point with band energies, 2 runs (8 atoms, 240 k-points): 12 s (bands at 200 k-points) and 23 s (bands at 320 k-points) on 16 vCPUs (AMD EPYC).", "BoltzTraP2, band interpolation and Boltzmann transport, 2 runs (8 atoms, 4 bands): 4 s (84 irreducible k-points) and 5 s (200 irreducible k-points) on 4 vCPUs (AMD EPYC).", "Together these used 13 vCPU-minutes."]}}